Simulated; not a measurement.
{"property": "local vibrational modes of a defect", "host": "litharge-type SnO", "formula": "SnO", "defect": "N on a site of O paired with an interstitial H", "symbol": "N_O–H_i", "charge": "0", "space_group_of_the_host": "P4/nmm", "series": ["Local modes of an interstitial H paired with another defect, in litharge-type SnO", "Local modes of N_O–H_i in litharge-type SnO, by charge", "Local modes of N_O–H_i(0) across hosts"], "method": "Every value is calculated by DFT, and not measured, in the plane-wave PAW program VASP 6.6.1, and is in the meta-GGA r²SCAN unless it's under another method's name. The cell has 72 sites, on the lattice of r²SCAN in our DFT code, with one mean-value k-point, a cutoff of 500 eV and the PAW files H_GW, N_GW_new, O_GW_new and Sn_d. Each run began with a rough one in PBEsol. The form and spin that it starts from were the lowest at this charge in HSE06, in a search of many sites, shapes and spins in our DFT code, on an earlier build, in which this charge is stable for some Fermi levels. That leaves out states whose carrier spreads into the host's bands. Such a search misses a lower form in about 4% of cases. r²SCAN relaxed that start, and moved each light atom (H#2 and N#1) by ±0.02 Å along three axes. The other force constants began as the perfect supercell's in r²SCAN, with guessed springs for new bonds. Those that a local mode needs were then calculated, by further moves along it, until at least 95% of it lay along calculated moves. That analysis is by our own code. To compare methods, the screened hybrid HSE06 and the GGAs PBEsol and RPBE were each set to relax the defect in that cell, and to move it there along the highest of those modes, up to three (only the highest of a degenerate set), allowing for a small change in their shape. All keep that one lattice. Each method's own would change its values. A stretch's anharmonic levels solve Schrödinger's equation on r²SCAN's curve along that mode alone. That leaves out its coupling to bends, rotation and the neighbours' own motion, which matters most for H between two atoms or in a strong hydrogen bond. There is no dispersion term, spin–orbit coupling, temperature or zero-point expansion of the lattice.", "lab_check": "For modes of H, r²SCAN passed a check against 43 measured lines, mostly stretches, in Si, Ge, III–V and II–VI compounds and oxides. Taking the anharmonic fundamental where one is given, it was 3.3% off on average and 12% at worst, and its changes between defects in one host were 15% off, with the right sign in all 61 that were over 3%. Ten of those stretches have only a harmonic value, which was 5% too high on average. With the same anharmonic shifts, HSE06 was about 4% off (mostly too high), PBEsol 6% (mostly too low) and RPBE 3%. For modes of heavier atoms, r²SCAN passed a check against 45 measured lines in semiconductors, with none in an oxide. It found no mode for one. Its harmonic values of the rest were 2.0% off on average and 9% at worst, and its changes between defects in one host were 8% off, with the right sign in 269 of the 270 that were over 3%. HSE06 was about 2% off, and PBEsol and RPBE 3 to 4% too low. Over both H and heavier atoms, 45 isotope shifts were 4.6% off. Most of the measured lines were read in abstracts, reviews and tables, and no mode in a gap of the host's bands was among them.", "known_error": "In 95 defects in oxides, nitrides and other crystals with wide gaps, a cell of about twice this size changed local modes by 0.5% on average and 2.6% at most, but for one that relaxed otherwise. A 2×2×2 k-mesh changed those of about 120 defects by 0.2% on average and 3% at most. Harder PAW files at 950 eV changed 115 defects' modes by 0.5% on average and 7% at most. Moving every atom changed three defects' by at most 0.2%. A mode near a band's edge can count as local in one cell and not in another, and one can be missed if it's weakly localised, above all in a gap, or if it lies mostly on a displaced neighbour. Under 1,000 cm⁻¹ HSE06's values, which come from its forces, are now and then rough. ", "definitions": "A local mode here lies outside the perfect crystal's phonon bands (over 1% above their top, or in a gap and 2.5% clear of them), and has at least 30% of its kinetic energy on the light atoms and their neighbours. The defect's other atoms may have modes of their own, which are given apart, and only where they were calculated and lie over 2% above the bands. The point group is that of the atoms within about 3 Å of the defect, to 0.05 Å. Modes that it makes degenerate are given as one, at their mean, since the cell's shape and its k-points can split them, and can lower the point group too. Wavenumbers are harmonic unless they're called anharmonic, and are for each element's commonest isotope. Whether a mode shows in infrared absorption or Raman scattering isn't calculated. A light atom's force constants and own wavenumbers are with every other atom held, along its three principal axes, and aren't lines of a spectrum. Its quartiles are those of the wavenumbers among which its kinetic energy along that axis is shared once all atoms move. Inside the host's bands these are rough, since they rest mostly on the perfect crystal's force constants, and are no sharp lines. A small v is a vacancy.", "notes": ["The perfect host's force constants were calculated with the PAW file Sn_d_GW in place of Sn_d."], "structure_in_r²SCAN": {"shape": "One N lies on a 4-fold site of O, with 1 H at 1.02 Å, 3 Sn at 2.16 to 2.20 Å and 2 O at 2.70 to 2.71 Å. One H lies between the sites, with 1 N at 1.02 Å and 2 Sn at 2.17 to 2.40 Å. Those two atoms are 1.02 Å apart.", "point_group": "C1, but within 0.15 Å of Cs", "atoms_Å": {"N#1": "0.000 0.000 0.000", "H#2": "0.484 0.002 0.903", "Sn#3": "-1.909 0.001 1.010", "Sn#4": "0.234 -1.849 -1.156", "Sn#5": "0.270 1.853 -1.145", "O#6": "-1.830 -1.986 -0.083"}, "largest_force_left_eV/Å": 0.01}, "electrons_in_r²SCAN": {"net_spin_μB": 0, "least_gap_within_one_spin_at_the_k_point_eV": 0.91, "energies_of_other_net_spins_above_it_unrelaxed_eV": {"2 μB": 0.87}}, "top_of_the_host's_phonon_bands_in_r²SCAN": "535 cm⁻¹, from the force constants of a perfect cell of 120 sites. Those lack the long-range field of the longest longitudinal optical waves, which may lie higher, or in a gap. Without that field a gap among the optical bands can also close, and a mode in it then isn't listed.", "local_modes": [{"r²SCAN_wavenumber_cm⁻¹": 3298, "degeneracy": 1, "lies": "517% above the host's phonon bands", "motion": "It mainly stretches N#1–H#2.", "shares_of_its_kinetic_energy": {"H#2": 0.94, "N#1": 0.07}, "moves_for_a_longest_of_1": {"N#1": "-0.03 0.00 -0.06", "H#2": "0.50 0.00 0.87"}, "changes_of_bonds_with_those_moves": {"N#1–H#2": 1.07}, "direction_of_H#2's_move": "30° from the c axis", "isotopes_in_r²SCAN": [{"change": "D in place of H at H#2", "wavenumber_cm⁻¹": 2409, "shift_cm⁻¹": -889.2, "ratio_of_H's_to_D's": 1.369}, {"change": "¹⁵N in place of ¹⁴N at N#1", "wavenumber_cm⁻¹": 3291, "shift_cm⁻¹": -7.2}], "anharmonic_in_r²SCAN": {"fundamental_cm⁻¹": 3109, "change_from_the_harmonic_%": -5.7, "first_overtone_cm⁻¹": 6017, "fundamental_with_D_cm⁻¹": 2309, "ratio_of_H's_to_D's": 1.346, "change_in_N#1–H#2_in_Å_and_energy_in_eV": ["-0.265 2.611", "-0.133 0.455", "0.000 0.000", "0.133 0.246", "0.265 0.738", "0.398 1.255", "0.531 1.700"]}, "by_method_cm⁻¹": {"r²SCAN": 3298, "HSE06": 3367, "PBEsol": 3188, "RPBE": 3281}, "methods'_range_as_%_of_their_mean": 5.5}, {"r²SCAN_wavenumber_cm⁻¹": 1017, "degeneracy": 1, "lies": "90% above the host's phonon bands", "motion": "H#2 moves across its bond to N#1: a bend, or wag.", "shares_of_its_kinetic_energy": {"H#2": 0.96, "N#1": 0.03}, "moves_for_a_longest_of_1": {"H#2": "-0.89 0.01 0.46"}, "direction_of_H#2's_move": "62° from the c axis", "isotopes_in_r²SCAN": [{"change": "D in place of H at H#2", "wavenumber_cm⁻¹": 733, "shift_cm⁻¹": -283.6, "ratio_of_H's_to_D's": 1.387}, {"change": "¹⁵N in place of ¹⁴N at N#1", "wavenumber_cm⁻¹": 1016, "shift_cm⁻¹": -0.9}], "by_method_cm⁻¹": {"r²SCAN": 1017, "HSE06": 1046, "PBEsol": 992, "RPBE": 947}, "methods'_range_as_%_of_their_mean": 9.9}, {"r²SCAN_wavenumber_cm⁻¹": 646, "degeneracy": 1, "lies": "21% above the host's phonon bands", "motion": "H#2 moves across its bond to N#1: a bend, or wag.", "shares_of_its_kinetic_energy": {"H#2": 0.51, "N#1": 0.43}, "moves_for_a_longest_of_1": {"N#1": "0.00 0.25 0.00", "H#2": "-0.01 -1.00 0.01"}, "changes_of_bonds_with_those_moves": {"N#1–Sn#4": 0.21, "N#1–Sn#5": -0.21}, "direction_of_H#2's_move": "89° from the c axis", "isotopes_in_r²SCAN": [{"change": "D in place of H at H#2", "wavenumber_cm⁻¹": 582, "shift_cm⁻¹": -64.3, "ratio_of_H's_to_D's": 1.11}, {"change": "¹⁵N in place of ¹⁴N at N#1", "wavenumber_cm⁻¹": 637, "shift_cm⁻¹": -9.2}], "by_method_cm⁻¹": {"r²SCAN": 646, "HSE06": 658, "PBEsol": 617, "RPBE": 623}, "methods'_range_as_%_of_their_mean": 6.3}, {"r²SCAN_wavenumber_cm⁻¹": 546, "degeneracy": 1, "lies": "2% above the host's phonon bands, but so near them that the longest longitudinal optical waves, which the cell lacks, may reach it", "motion": "It mainly stretches Sn#3–N#1.", "shares_of_its_kinetic_energy": {"N#1": 0.37, "O#6": 0.08}, "moves_for_a_longest_of_1": {"N#1": "0.84 0.02 -0.54", "H#2": "0.16 0.14 -0.18", "Sn#3": "-0.04 0.00 0.06", "O#6": "-0.24 -0.30 -0.23"}, "changes_of_bonds_with_those_moves": {"N#1–Sn#3": 1.06, "N#1–Sn#4": -0.39, "N#1–Sn#5": -0.43}, "direction_of_N#1's_move": "57° from the c axis", "isotopes_in_r²SCAN": [{"change": "¹⁵N in place of ¹⁴N at N#1", "wavenumber_cm⁻¹": 541, "shift_cm⁻¹": -4.9}]}], "light_atoms_in_r²SCAN": [{"atom": "H#2", "neighbours_Å": {"N#1": 1.024}, "principal_axes": [{"axis": "-0.51 0.00 -0.86", "force_constant_eV/Å²": 37.7, "own_wavenumber_cm⁻¹": 3190, "quartiles_cm⁻¹": [3300, 3300, 3300]}, {"axis": "-0.86 0.01 0.51", "force_constant_eV/Å²": 3.7, "own_wavenumber_cm⁻¹": 999, "quartiles_cm⁻¹": [1020, 1020, 1020]}, {"axis": "-0.01 -1.00 0.01", "force_constant_eV/Å²": 1.11, "own_wavenumber_cm⁻¹": 546, "quartiles_cm⁻¹": [440, 650, 650]}], "harmonic_zero_point_energy_saved_by_D_meV": 83}, {"atom": "N#1", "neighbours_Å": {"H#2": 1.024, "Sn#3": 2.16, "Sn#4": 2.193, "Sn#5": 2.195}, "principal_axes": [{"axis": "-0.47 -0.01 -0.89", "force_constant_eV/Å²": 43.2, "own_wavenumber_cm⁻¹": 915, "quartiles_cm⁻¹": [270, 360, 390]}, {"axis": "-0.05 -1.00 0.03", "force_constant_eV/Å²": 13.7, "own_wavenumber_cm⁻¹": 515, "quartiles_cm⁻¹": [390, 480, 650]}, {"axis": "-0.88 0.06 0.46", "force_constant_eV/Å²": 12.5, "own_wavenumber_cm⁻¹": 493, "quartiles_cm⁻¹": [470, 520, 550]}]}], "bonds_by_method_Å": {"N#1–H#2": {"r²SCAN": 1.024, "HSE06": 1.022, "PBEsol": 1.038, "RPBE": 1.028}}, "host_crystal": {"primitive_cell_Å": ["3.8079 0.0000 0.0000", "0.0000 3.8079 0.0000", "0.0000 0.0000 4.9387"], "supercell_matrices": {"72 sites": [[-1, 1, -2], [3, 0, 0], [-1, -3, 0]]}}, "run_times": ["r²SCAN relaxation, force constants and local modes, in VASP, in the small cell (73 atoms): 5,393 s on 16 vCPUs (Intel Xeon).", "HSE06 relaxation and displacements, in VASP, in the small cell (73 atoms): 7,067 s on 32 vCPUs (AMD EPYC).", "PBEsol relaxation and displacements, in VASP, in the small cell (73 atoms): 827 s on 16 vCPUs (AMD EPYC).", "RPBE relaxation and displacements, in VASP, in the small cell (73 atoms): 1,074 s on 16 vCPUs (Intel Xeon).", "r²SCAN single point at another spin, in VASP, in the small cell (73 atoms): 357 s on 16 vCPUs (Intel Xeon)."]}